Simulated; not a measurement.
{"formula": "AsPoBr", "space_group": "P3m1", "property": "band gap", "method": {"name": "HSE06, without phonons or spin–orbit coupling, but for the values that name the coupling", "program": "dft", "known_error": "We have no test against measurement on compounds of Po or At, and in our tests on 56 of Tl, Pb or Bi, HSE06 without spin–orbit coupling missed the measured gap by 0.5 eV on average, and was usually too wide."}, "notes": ["The change that spin–orbit coupling makes to the gap is from HSE06 made self-consistent with it.", "The gap with the coupling is the one to compare with measurement.", "In our tests on 16 gaps under 4 eV, HSE06 with the coupling was 0.2 eV narrower than measured on average, and it can be 1 eV narrower in an ionic crystal.", "The remaining notes are on the crystal's structure and ground state.", "Nearly all the compounds of Po from which the hull is built are copies of like elements' compounds, so a missing competing phase is likelier than usual."], "caution": "Some of these results are doubtful; see the notes after them.", "values": {"band_gap_eV": 0.5, "gap_type": "direct", "valence_top_at": "A", "conduction_bottom_at": "A", "least_direct_gap_eV": 0.5, "band_gap_with_spin_orbit_eV": 0.11, "gap_type_with_spin_orbit": "indirect, but nearly direct", "least_direct_gap_with_spin_orbit_eV": 0.13}, "structure": {"cell": {"a": 4.038, "c": 6.196}, "sites": [["As", "1a", 0, 0, 0], ["Po", "1b", "1/3", "2/3", 0.2618], ["Br", "1c", "2/3", "1/3", 0.6943]], "relaxed_in": "r²SCAN+rVV10", "starting_structure": "a guess, made by putting other elements into another crystal's structure, with its cell estimated from like compounds, by learned potentials and a fit to DFT's volumes"}, "ground_state": {"method": "r²SCAN+rVV10", "program": "dft", "energy_above_hull_meV_per_atom": 4, "band_gap_eV": 0.31, "band_gap_with_spin_orbit_eV": 0.0, "magnetic_order": "none"}, "notes_on_the_results": {"notes": ["In so narrow a gap the coupling may have inverted the bands, which this calculation doesn't check."]}, "run_times": {"this_property": ["HSE06 single point with band energies (3 atoms, 240 k-points, bands at 4 k-points): 26 s on 16 vCPUs (AMD EPYC).", "HSE06+SOC single point with band energies, 4 runs (3 atoms, 240 k-points): from 2.6 min (bands at 3 k-points) to 12 min (bands at 20 k-points) on 16 vCPUs (AMD EPYC), summing to 35 min.", "Together these used 9.4 vCPU-hours."]}}